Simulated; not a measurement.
{"subject": "Diffusion of F along the Σ3 (111)[1-10] symmetric tilt boundary of Ir (fcc)", "series": ["Solutes and the host's own atoms diffusing along the Σ3 (111)[1-10] symmetric tilt boundary of Ir (fcc), in which the moving element changes", "Diffusion of F along grain boundaries of Ir (fcc), in which the boundary changes", "Diffusion of F along the Σ3 (111)[1-10] symmetric tilt boundary of metals, in which the host changes"], "method": "Plane-wave PAW r²SCAN, at a cutoff of 570 eV, with no spin–orbit coupling, zero-point energy, tunnelling or entropy. The periodic cell has 144 sites and one defect, 9.4 Å from its images. Its size is fixed, as are the atoms at its second boundary, 13.3 Å away. The perfect crystal's cell has 108 sites, and meshes that are about as dense. A learned potential proposed the defect's forms and the hops between them, some of several atoms at once, within about 4.5 Å of the boundary. An optimiser of ours then relaxed on r²SCAN's forces the forms that might be lowest, and the forms and saddles of the lowest routes, aiming at 0.03 eV/Å, on 6 k-points and with a Gaussian smearing of 0.25 eV. Those runs had no spin. It passed by those of the host's hops that the potential, corrected by the case's DFT results, put about 0.3 eV or more under their route's top. Hops in which atoms pass from site to site in a ring round the cell were left out. Each relaxed hop was traced from end to end, in steps that move no atom by more than about 1 Å, so a short one may have no points but its ends and its top. No frequencies were calculated. Each energy is a single point on 30 k-points, with a search for lower electronic states, extrapolated from a smearing of 0.15 eV. There the program solves a few k-points and interpolates to the rest, and the search's trials take a coarser mesh. The other methods are such single points on r²SCAN's deciding structures, on 30 k-points, scaled to their own volume of Ir: PBEsol (510 eV, lengths × 0.9959) and RPBE (510 eV, lengths × 1.011). Lengths, charges and moments are r²SCAN's. A route is a chain of hops that carries F on without end, at least partly along the named direction, and its migration barrier is its highest point over that defect's lowest form. A guest and its vacancy or extra atom travel together, within about half the cell's width, so routes on which they part are left out. Each activation energy counts from the lowest state in its own cell, so where the boundary binds the mover it can have a higher one than the crystal and still carry more. An activation energy adds the cost of forming that defect from the lowest state of F in the same cell, with the host's atoms taken from or given to the perfect crystal.", "known_errors": "In random cases without a gap, a second search, twice as hard and on another potential, changed the easiest direction's value by 0.03 eV on average (2% of the mean value), and by over 0.1 eV in 4 of 32, and the other direction's by 0.02 eV on average (1% of the mean value), and by over 0.1 eV in 3 of 32. In tests, mostly of metals' grain boundaries, a new search in a cell of about twice the area changed the easiest direction's value by 0.15 eV on average (8% of the mean value), and by over 0.1 eV in 7 of 12, and the other direction's by 0.13 eV on average (6% of the mean value), and by over 0.1 eV in 3 of 11. One ordered boundary or interface at 0 K isn't a real one, which is more disordered and has many routes.", "lab_check": "This sort missed its lab check, of activation energies in metals. Differences between guests in one metal were off by 0.41 eV, or 148% of their measured size. Differences between metals' self-diffusion were off by 0.50 eV, or 54% of their measured size. Most guests' measurements are of the triple product, which includes segregation, and were compared with the route's top over the guest in the perfect crystal. The median of three of our higher-energy boundaries stood for a polycrystal. Each was taken in its easiest direction, though a real polycrystal needs the harder ones too.", "clean_boundary": {"method": "r²SCAN", "crystal": "fcc", "sigma": 3, "disorientation_deg": 60.0, "excess_volume_A": 0.0, "work_of_separation_J_m2": 4.87, "roomiest_hole_radius_A": 1.93, "roomiest_hole_radius_in_the_bulk_A": 1.92, "repeat_in_coincidence_cells": 1, "found_by": "A search of 3,887 trials on interatomic potentials, ranked by the learned PET-MAD, varied the grains' slide, the boundary's number of atoms and its repeat, at the crystal's composition. r²SCAN relaxed the lowest candidates, and this is the lowest of those that ended soundly, or the simplest that ties with it."}, "in_the_perfect_crystal": [{"defect": "F on a site", "searched": {"PET-MAD": {"starts": 5, "forms": 2}, "r²SCAN": {"forms": 1}}, "forms": [{"form": "A", "F": {"neighbours_A": {"Ir": [2.34, 2.34, 2.34]}, "next_atom_beyond_those_A": 2.79, "Voronoi_volume_A3": 14.2, "from_the_nearest_Ir_site_A": 0.56, "Bader_charge_e": -0.66}, "over_the_lowest_form_eV": {"r²SCAN": 0.0}}], "lowest_form_over_the_lowest_state_of_F_here_eV": {"r²SCAN": 0.0, "PBEsol": 0.0, "RPBE": 0.0}}, {"defect": "F in place of Ir, with one Ir vacancy", "searched": {"PET-MAD": {"starts": 24, "forms": 6, "paths": 113}, "r²SCAN": {"forms": 1, "paths": 1, "further_tops_looked_at": 3}}, "forms": [{"form": "A", "F": {"neighbours_A": {"Ir": [2.09, 2.09]}, "next_atom_beyond_those_A": 2.74, "Voronoi_volume_A3": 17.2, "from_the_nearest_Ir_site_A": 1.43, "Bader_charge_e": -0.64}, "emptiest_Ir_site_before_it_was_emptied": {"neighbours_A": {"Ir": [2.72, 2.72, 2.72, 2.72, 2.72, 2.72, 2.72, 2.72, 2.72, 2.72, 2.72, 2.72]}, "next_atom_beyond_those_A": 3.84, "Voronoi_volume_A3": 14.2}, "nearest_atom_to_that_site_now_A": 1.43, "F_to_that_A": 1.43, "over_the_lowest_form_eV": {"r²SCAN": 0.0}}], "lowest_form_over_the_lowest_state_of_F_here_eV": {"r²SCAN": 0.3, "PBEsol": 0.64, "RPBE": 0.31}, "main_hops": [{"hop": 1, "between_forms": ["A", "A"], "atoms_that_move_A": [["Ir", 2.79], ["F", 1.5]], "F_at_the_top": {"neighbours_A": {"Ir": [2.04]}, "next_atom_beyond_those_A": 2.57, "Voronoi_volume_A3": 13.5, "Bader_charge_e": -0.67}, "top_over_its_two_ends_eV": {"r²SCAN": [2.64, 2.64]}, "top_over_the_lowest_form_eV": {"r²SCAN": 2.64}}], "lowest_route_in_any_direction": {"hops_in_a_repeat": 4, "repeat_A": 2.72, "highest_hop": 1, "migration_barrier_eV": {"r²SCAN": 2.64, "PBEsol": 2.63, "RPBE": 2.5}}}, {"defect": "F as an interstitial", "searched": {"PET-MAD": {"starts": 23, "forms": 2, "paths": 10}, "r²SCAN": {"forms": 1, "paths": 2, "further_tops_looked_at": 2}}, "forms": [{"form": "A", "F": {"neighbours_A": {"Ir": [2.01, 2.01, 2.01, 2.01]}, "next_atom_beyond_those_A": 3.17, "Voronoi_volume_A3": 11.3, "Bader_charge_e": -0.66}, "over_the_lowest_form_eV": {"r²SCAN": 0.0}}], "lowest_form_over_the_lowest_state_of_F_here_eV": {"r²SCAN": 2.28, "PBEsol": 2.54, "RPBE": 2.42}, "main_hops": [{"hop": 1, "between_forms": ["A", "A"], "atoms_that_move_A": [["F", 1.92]], "F_at_the_top": {"neighbours_A": {"Ir": [1.98, 2.0, 2.21, 2.22, 2.44, 2.45]}, "next_atom_beyond_those_A": 2.9, "Voronoi_volume_A3": 10.4, "Bader_charge_e": -0.69}, "top_over_its_two_ends_eV": {"r²SCAN": [1.59, 1.59]}, "top_over_the_lowest_form_eV": {"r²SCAN": 1.59}}], "lowest_route_in_any_direction": {"hops_in_a_repeat": 2, "repeat_A": 2.72, "highest_hop": 1, "migration_barrier_eV": {"r²SCAN": 1.59, "PBEsol": 1.3, "RPBE": 1.27}}}], "at_the_boundary": [{"defect": "F on a site", "searched": {"PET-MAD": {"starts": 11, "forms": 2}, "r²SCAN": {"forms": 2}}, "forms": [{"form": "A", "F": {"height_A": 0.04, "neighbours_A": {"Ir": [2.61, 2.64, 2.67, 2.68, 2.7, 2.7, 2.75, 2.76, 2.79, 2.8, 2.82, 2.85]}, "next_atom_beyond_those_A": 3.69, "Voronoi_volume_A3": 14.4, "from_the_nearest_Ir_site_A": 0.14, "Bader_charge_e": -0.68}, "over_the_lowest_form_eV": {"r²SCAN": 0.0}}], "lowest_form_over_the_lowest_state_of_F_here_eV": {"r²SCAN": 0.0, "PBEsol": 0.0, "RPBE": 0.0}}, {"defect": "F in place of Ir, with one Ir vacancy", "searched": {"PET-MAD": {"starts": 59, "forms": 27, "paths": 154}, "r²SCAN": {"forms": 5, "paths": 2, "further_tops_looked_at": 2}}, "forms": [{"form": "A", "F": {"height_A": 0.05, "neighbours_A": {"Ir": [2.19, 2.26, 2.37, 2.58]}, "next_atom_beyond_those_A": 3.11, "Voronoi_volume_A3": 17.2, "from_the_nearest_Ir_site_A": 1.37, "Bader_charge_e": -0.66}, "emptiest_Ir_site_before_it_was_emptied": {"height_A": 0.0, "neighbours_A": {"Ir": [2.72, 2.72, 2.72, 2.72, 2.72, 2.72, 2.73, 2.73, 2.73, 2.73, 2.73, 2.73]}, "next_atom_beyond_those_A": 3.85, "Voronoi_volume_A3": 14.3}, "nearest_atom_to_that_site_now_A": 1.39, "F_to_that_A": 1.39, "over_the_lowest_form_eV": {"r²SCAN": 0.0}}, {"form": "B", "F": {"height_A": 0.0, "neighbours_A": {"Ir": [2.25, 2.45, 2.56, 2.57, 2.67, 2.73, 2.74]}, "next_atom_beyond_those_A": 2.94, "Voronoi_volume_A3": 14.3, "from_the_nearest_Ir_site_A": 0.55, "Bader_charge_e": -0.67}, "emptiest_Ir_site_before_it_was_emptied": {"height_A": 0.0, "neighbours_A": {"Ir": [2.72, 2.72, 2.72, 2.72, 2.72, 2.72, 2.73, 2.73, 2.73, 2.73, 2.73, 2.73]}, "next_atom_beyond_those_A": 3.85, "Voronoi_volume_A3": 14.3}, "nearest_atom_to_that_site_now_A": 2.62, "F_to_that_A": 4.63, "over_the_lowest_form_eV": {"r²SCAN": 1.23}}], "lowest_form_over_the_lowest_state_of_F_here_eV": {"r²SCAN": 0.1, "PBEsol": 0.45, "RPBE": 0.15}, "main_hops": [{"hop": 1, "between_forms": ["A", "A"], "atoms_that_move_A": [["Ir", 2.85], ["F", 0.96]], "F_at_the_top": {"height_A": 0.0, "neighbours_A": {"Ir": [2.06]}, "next_atom_beyond_those_A": 2.61, "Voronoi_volume_A3": 14.9, "Bader_charge_e": -0.68}, "top_over_its_two_ends_eV": {"r²SCAN": [2.32, 2.32]}, "top_over_the_lowest_form_eV": {"r²SCAN": 2.32}}, {"hop": 2, "between_forms": ["A", "B"], "atoms_that_move_A": [["Ir", 2.59], ["F", 1.22]], "F_at_the_top": {"height_A": 0.14, "neighbours_A": {"Ir": [2.12, 2.21]}, "next_atom_beyond_those_A": 2.49, "Voronoi_volume_A3": 15.5, "Bader_charge_e": -0.66}, "top_over_its_two_ends_eV": {"r²SCAN": [2.36, 1.13]}, "top_over_the_lowest_form_eV": {"r²SCAN": 2.36}}], "lowest_route_along_[1-10]": {"hops_in_a_repeat": 5, "repeat_A": {"[1-10]": 1.36, "[11-2]": 2.36}, "highest_hop": 2, "migration_barrier_eV": {"r²SCAN": 2.36, "PBEsol": 2.5, "RPBE": 2.23}}, "lowest_route_along_[11-2]": {"hops_in_a_repeat": 5, "repeat_A": {"[1-10]": 1.36, "[11-2]": 2.36}, "highest_hop": 2, "migration_barrier_eV": {"r²SCAN": 2.36, "PBEsol": 2.5, "RPBE": 2.23}}}, {"defect": "F as an interstitial", "searched": {"PET-MAD": {"starts": 46, "forms": 7, "paths": 65}, "r²SCAN": {"forms": 5, "paths": 2, "further_tops_looked_at": 1}}, "forms": [{"form": "A", "F": {"height_A": 1.65, "neighbours_A": {"Ir": [2.01, 2.01, 2.01, 2.02]}, "next_atom_beyond_those_A": 3.16, "Voronoi_volume_A3": 11.4, "Bader_charge_e": -0.67}, "over_the_lowest_form_eV": {"r²SCAN": 0.0}}, {"form": "B", "F": {"height_A": 0.42, "neighbours_A": {"Ir": [1.98, 1.98, 1.98]}, "next_atom_beyond_those_A": 2.54, "Voronoi_volume_A3": 10.8, "Bader_charge_e": -0.68}, "over_the_lowest_form_eV": {"r²SCAN": 0.58}}, {"form": "C", "F": {"height_A": 0.5, "neighbours_A": {"Ir": [2.02, 2.02, 2.02, 2.05]}, "next_atom_beyond_those_A": 2.8, "Voronoi_volume_A3": 11.4, "Bader_charge_e": -0.67}, "over_the_lowest_form_eV": {"r²SCAN": 0.66}}], "lowest_form_over_the_lowest_state_of_F_here_eV": {"r²SCAN": 2.35, "PBEsol": 2.63, "RPBE": 2.49}, "main_hops": [{"hop": 1, "between_forms": ["C", "B"], "atoms_that_move_A": [["F", 1.57]], "F_at_the_top": {"height_A": 0.76, "neighbours_A": {"Ir": [1.97, 1.97, 1.97]}, "next_atom_beyond_those_A": 2.55, "Voronoi_volume_A3": 11.0, "Bader_charge_e": -0.69}, "top_over_its_two_ends_eV": {"r²SCAN": [0.6, 0.68]}, "top_over_the_lowest_form_eV": {"r²SCAN": 1.25}}], "lowest_route_along_[1-10]": {"hops_in_a_repeat": 2, "repeat_A": {"[1-10]": 1.36, "[11-2]": 2.35}, "highest_hop": 1, "migration_barrier_eV": {"r²SCAN": 1.25, "PBEsol": 1.12, "RPBE": 1.04}}, "lowest_route_along_[11-2]": {"hops_in_a_repeat": 2, "repeat_A": {"[1-10]": 1.36, "[11-2]": 2.35}, "highest_hop": 1, "migration_barrier_eV": {"r²SCAN": 1.25, "PBEsol": 1.12, "RPBE": 1.04}}}], "result": {"in the perfect crystal": {"carried_in_r²SCAN_by": "F in place of Ir, with one Ir vacancy", "activation_energy_eV": {"r²SCAN": 2.94, "PBEsol": 3.27, "RPBE": 2.81}}, "along [1-10]": {"carried_in_r²SCAN_by": "F in place of Ir, with one Ir vacancy", "activation_energy_eV": {"r²SCAN": 2.46, "PBEsol": 2.95, "RPBE": 2.38}}, "along [11-2]": {"carried_in_r²SCAN_by": "F in place of Ir, with one Ir vacancy", "activation_energy_eV": {"r²SCAN": 2.46, "PBEsol": 2.95, "RPBE": 2.38}}, "segregation_energy_eV_negative_if_bound": {"r²SCAN": -0.27, "PBEsol": -0.27, "RPBE": -0.26}, "easiest_top_over_the_lowest_state_in_the_perfect_crystal_eV": {"r²SCAN": 2.19, "PBEsol": 2.67, "RPBE": 2.12}, "easiest_direction_less_the_perfect_crystal_eV": {"r²SCAN": -0.48, "PBEsol": -0.32, "RPBE": -0.43}, "agreement": "The methods agree on the sign. In r²SCAN, PBEsol and RPBE the activation energy is lower along the boundary. They span 0.16 eV, or 33% of the largest.", "with_the_segregation_energy_counted": {"about": "That difference plus the segregation energy is the change in the activation energy of the flux of F, while it's dilute and in equilibrium with the perfect crystal. A strongly bound one soon fills its sites, and then gains less.", "easiest_direction_less_the_perfect_crystal_eV": {"r²SCAN": -0.74, "PBEsol": -0.6, "RPBE": -0.68}, "agreement": "The methods agree on the sign. In r²SCAN, PBEsol and RPBE that flux has a lower activation energy along the boundary. They span 0.14 eV, or 19% of the largest."}, "log10_rates": {"about": "The common logarithm of (kT/h) exp(−E/kT), per second, with that activation energy as E. The prefactor is assumed, and entropies and correlation are left out, so it may be off by a few powers of ten.", "at_100_C": {"easiest direction": {"r²SCAN": -20.3, "PBEsol": -27.0, "RPBE": -19.3, "spread": 7.7}, "perfect crystal": {"r²SCAN": -26.8, "PBEsol": -31.3, "RPBE": -25.1, "spread": 6.2}}, "at_400_C": {"easiest direction": {"r²SCAN": -5.3, "PBEsol": -8.9, "RPBE": -4.7, "spread": 4.2}, "perfect crystal": {"r²SCAN": -8.9, "PBEsol": -11.3, "RPBE": -7.9, "spread": 3.4}}}}, "structures": {"of": "F in place of Ir, with one Ir vacancy, at the boundary, relaxed in r²SCAN", "cell_A": [[8.1564, -4.7091, 0.0], [8.1564, 4.7091, 0.0], [0.0, 0.0, 26.646]], "boundary_at_z_A": 13.32, "symbols": "Ir Ir Ir Ir Ir Ir Ir Ir Ir Ir Ir Ir Ir Ir Ir Ir Ir Ir Ir Ir Ir Ir Ir Ir Ir Ir Ir Ir Ir Ir Ir Ir Ir Ir Ir Ir Ir Ir Ir Ir Ir Ir Ir Ir Ir Ir Ir Ir Ir Ir Ir Ir Ir Ir Ir Ir Ir Ir Ir Ir Ir Ir Ir Ir Ir Ir Ir Ir Ir Ir Ir Ir Ir Ir Ir Ir Ir Ir Ir Ir Ir Ir Ir Ir Ir Ir Ir Ir Ir Ir Ir Ir Ir Ir Ir Ir Ir Ir Ir Ir Ir Ir Ir Ir Ir Ir Ir Ir Ir Ir Ir Ir Ir Ir Ir Ir Ir Ir Ir Ir Ir Ir Ir Ir Ir Ir Ir Ir Ir Ir Ir Ir Ir Ir Ir Ir Ir Ir Ir Ir Ir Ir F", "lowest_form_A": [[0.68, 1.18, 0.0], [3.4, 1.18, 0.0], [4.76, 3.53, 0.0], [4.76, -1.18, 0.0], [6.12, 1.18, 0.0], [7.48, 3.53, 0.0], [7.48, -1.18, 0.0], [8.84, 1.18, 0.0], [10.2, 3.53, 0.0], [10.2, -1.18, 0.0], [11.56, 1.18, 0.0], [14.27, 1.18, 0.0], [2.04, 0.39, 2.23], [2.04, 1.96, 4.44], [0.68, 1.18, 6.67], [2.04, 0.39, 8.89], [2.04, 1.94, 11.06], [2.04, 1.92, 15.58], [2.04, 0.38, 17.76], [0.68, 1.18, 19.98], [2.04, 1.96, 22.2], [2.04, 0.39, 24.42], [4.76, 0.39, 2.23], [4.76, 1.96, 4.45], [3.4, 1.18, 6.67], [4.76, 0.4, 8.9], [4.74, 1.96, 11.14], [4.74, 1.95, 15.51], [4.76, 0.39, 17.74], [3.4, 1.18, 19.98], [4.76, 1.96, 22.2], [4.76, 0.39, 24.41], [6.12, 2.75, 2.24], [6.12, 4.32, 4.45], [4.75, 3.53, 6.68], [6.12, 2.75, 8.9], [6.14, 4.33, 11.12], [4.74, 3.53, 13.32], [6.14, 4.32, 15.52], [6.12, 2.74, 17.74], [4.75, 3.53, 19.96], [6.12, 4.32, 22.2], [6.12, 2.75, 24.41], [6.12, -1.96, 2.24], [6.12, -0.39, 4.45], [4.77, -1.18, 6.68], [6.12, -1.96, 8.9], [6.09, -0.38, 11.12], [4.75, -1.13, 13.32], [6.1, -0.39, 15.52], [6.12, -1.97, 17.74], [4.77, -1.18, 19.96], [6.12, -0.39, 22.2], [6.12, -1.96, 24.41], [7.48, 0.39, 2.24], [7.48, 1.96, 4.45], [6.12, 1.18, 6.67], [7.47, 0.39, 8.9], [7.48, 1.98, 11.12], [6.09, 1.18, 13.32], [7.48, 1.97, 15.53], [7.47, 0.39, 17.75], [6.12, 1.17, 19.98], [7.48, 1.96, 22.2], [7.48, 0.39, 24.41], [8.84, 2.75, 2.24], [8.84, 4.32, 4.45], [7.47, 3.53, 6.68], [8.84, 2.75, 8.89], [8.85, 4.34, 11.13], [7.49, 3.58, 13.32], [8.85, 4.32, 15.52], [8.84, 2.74, 17.75], [7.47, 3.53, 19.97], [8.84, 4.31, 22.2], [8.84, 2.75, 24.41], [8.84, -1.96, 2.23], [8.84, -0.39, 4.45], [7.48, -1.18, 6.68], [8.84, -1.96, 8.9], [8.82, -0.41, 11.11], [7.49, -1.18, 13.32], [8.82, -0.42, 15.53], [8.84, -1.97, 17.74], [7.48, -1.18, 19.96], [8.84, -0.39, 22.2], [8.84, -1.96, 24.41], [10.2, 0.39, 2.24], [10.2, 1.96, 4.45], [8.84, 1.18, 6.68], [10.2, 0.39, 8.9], [10.2, 1.97, 11.1], [8.85, 1.18, 13.32], [10.2, 1.96, 15.55], [10.2, 0.38, 17.74], [8.84, 1.18, 19.97], [10.2, 1.96, 22.2], [10.2, 0.39, 24.41], [11.56, 2.75, 2.24], [11.56, 4.32, 4.45], [10.2, 3.54, 6.67], [11.55, 2.75, 8.89], [11.54, 4.34, 11.13], [10.2, 3.54, 13.32], [11.55, 4.32, 15.52], [11.55, 2.74, 17.75], [10.2, 3.53, 19.98], [11.56, 4.31, 22.2], [11.55, 2.75, 24.41], [11.56, -1.96, 2.23], [11.56, -0.39, 4.45], [10.2, -1.18, 6.66], [11.56, -1.96, 8.9], [11.57, -0.41, 11.11], [10.2, -1.1, 13.32], [11.57, -0.42, 15.54], [11.55, -1.97, 17.74], [10.2, -1.18, 19.98], [11.56, -0.39, 22.2], [11.56, -1.96, 24.41], [12.91, 0.39, 2.24], [12.92, 1.96, 4.45], [11.56, 1.18, 6.68], [12.92, 0.39, 8.9], [12.92, 1.97, 11.12], [11.54, 1.18, 13.32], [12.92, 1.97, 15.53], [12.92, 0.39, 17.75], [11.56, 1.18, 19.96], [12.92, 1.96, 22.2], [12.91, 0.39, 24.41], [15.63, 0.39, 2.23], [15.63, 1.96, 4.45], [14.28, 1.18, 6.67], [15.64, 0.4, 8.9], [15.66, 1.96, 11.14], [14.3, 1.18, 13.32], [15.65, 1.95, 15.51], [15.64, 0.39, 17.74], [14.28, 1.17, 19.98], [15.64, 1.96, 22.2], [15.63, 0.39, 24.41], [2.05, 1.42, 13.37]], "top_of_the_easiest_route_A": [[0.68, 1.18, 0.0], [3.4, 1.18, 0.0], [4.76, 3.53, 0.0], [4.76, -1.18, 0.0], [6.12, 1.18, 0.0], [7.48, 3.53, 0.0], [7.48, -1.18, 0.0], [8.84, 1.18, 0.0], [10.2, 3.53, 0.0], [10.2, -1.18, 0.0], [11.56, 1.18, 0.0], [14.27, 1.18, 0.0], [2.04, 0.39, 2.23], [2.04, 1.96, 4.44], [0.68, 1.18, 6.66], [2.04, 0.38, 8.87], [2.07, 1.93, 11.03], [2.05, 1.97, 15.61], [2.04, 0.4, 17.77], [0.68, 1.18, 19.99], [2.04, 1.96, 22.2], [2.04, 0.4, 24.42], [4.76, 0.39, 2.23], [4.76, 1.96, 4.44], [3.4, 1.17, 6.67], [4.76, 0.39, 8.9], [4.78, 1.96, 11.13], [4.77, 1.97, 15.5], [4.76, 0.4, 17.75], [3.4, 1.18, 19.98], [4.76, 1.97, 22.2], [4.76, 0.4, 24.42], [6.12, 2.75, 2.23], [6.12, 4.32, 4.44], [4.76, 3.53, 6.67], [6.12, 2.75, 8.9], [6.16, 4.3, 11.17], [4.77, 3.51, 13.32], [6.16, 4.32, 15.48], [6.12, 2.76, 17.74], [4.75, 3.53, 19.97], [6.12, 4.32, 22.2], [6.12, 2.75, 24.41], [6.12, -1.96, 2.23], [6.12, -0.4, 4.44], [4.77, -1.18, 6.67], [6.12, -1.97, 8.9], [6.11, -0.39, 11.13], [4.7, -1.12, 13.32], [6.1, -0.38, 15.52], [6.11, -1.96, 17.75], [4.76, -1.17, 19.98], [6.12, -0.39, 22.2], [6.12, -1.96, 24.41], [7.48, 0.39, 2.23], [7.48, 1.96, 4.44], [6.12, 1.18, 6.67], [7.48, 0.39, 8.89], [7.48, 1.97, 11.13], [6.09, 1.22, 13.32], [7.47, 1.98, 15.52], [7.47, 0.4, 17.76], [6.11, 1.18, 19.98], [7.48, 1.97, 22.2], [7.48, 0.4, 24.41], [8.84, 2.74, 2.23], [8.84, 4.31, 4.44], [7.47, 3.52, 6.68], [8.84, 2.73, 8.88], [8.89, 4.29, 11.06], [8.17, 5.09, 13.33], [8.89, 4.31, 15.59], [8.83, 2.75, 17.77], [7.47, 3.53, 19.97], [8.83, 4.32, 22.2], [8.84, 2.75, 24.42], [8.84, -1.96, 2.23], [8.84, -0.4, 4.44], [7.48, -1.18, 6.69], [8.84, -1.97, 8.92], [8.82, -0.41, 11.11], [7.49, -1.16, 13.32], [8.82, -0.4, 15.55], [8.83, -1.96, 17.74], [7.48, -1.17, 19.96], [8.84, -0.39, 22.2], [8.84, -1.96, 24.41], [10.2, 0.39, 2.23], [10.2, 1.96, 4.44], [8.84, 1.17, 6.66], [10.2, 0.38, 8.9], [10.18, 1.95, 11.1], [8.81, 1.18, 13.33], [10.18, 1.97, 15.55], [10.19, 0.39, 17.76], [8.84, 1.18, 19.99], [10.2, 1.96, 22.2], [10.2, 0.39, 24.41], [11.56, 2.74, 2.23], [11.56, 4.31, 4.44], [10.19, 3.53, 6.65], [11.55, 2.74, 8.88], [11.57, 4.32, 11.1], [10.14, 3.5, 13.32], [11.55, 4.35, 15.53], [11.54, 2.76, 17.77], [10.19, 3.54, 19.99], [11.56, 4.32, 22.2], [11.56, 2.75, 24.41], [11.56, -1.96, 2.23], [11.56, -0.39, 4.45], [10.2, -1.18, 6.67], [11.57, -1.96, 8.89], [11.58, -0.42, 11.11], [10.17, -1.07, 13.34], [11.58, -0.41, 15.54], [11.56, -1.95, 17.76], [10.19, -1.18, 19.98], [11.56, -0.39, 22.2], [11.56, -1.96, 24.42], [12.92, 0.39, 2.23], [12.92, 1.96, 4.44], [11.56, 1.18, 6.69], [12.93, 0.39, 8.9], [12.89, 1.97, 11.09], [11.51, 1.18, 13.32], [12.88, 1.99, 15.56], [12.92, 0.4, 17.74], [11.56, 1.18, 19.96], [12.91, 1.96, 22.2], [12.91, 0.4, 24.41], [15.64, 0.39, 2.23], [15.64, 1.96, 4.45], [14.28, 1.17, 6.66], [15.64, 0.38, 8.89], [15.66, 1.94, 11.15], [14.08, 1.29, 13.32], [15.65, 1.95, 15.5], [15.63, 0.4, 17.76], [14.28, 1.18, 19.98], [15.63, 1.97, 22.2], [15.64, 0.39, 24.42], [2.43, 1.56, 13.18]]}, "run_times": ["search for forms and paths on the learned potential PET-MAD, 21 runs (107 to 145 atoms): 2 to 555 s each on 8 vCPUs (AMD EPYC, Intel Xeon).", "search for forms and paths on the learned potential PET-MAD, 2 runs (143 to 145 atoms): 620 to 732 s each on 16 vCPUs (Intel Xeon).", "force constants on the learned potential PET-MAD, from which DFT's optimiser starts, 10 runs (143 to 145 atoms): 38 to 112 s each on 8 vCPUs (AMD EPYC, Intel Xeon).", "r²SCAN relaxations of forms, paths and saddles in the DFT code, 12 runs (143 to 145 atoms): 12 to 69 s each on one H100.", "r²SCAN single point, with a search for lower electronic states, in the DFT code, 13 runs (107 to 145 atoms): 45 to 93 s each on one H100.", "PBEsol stresses of the perfect crystal, for its lattice, in the DFT code (1 atoms): 5 s on 16 vCPUs (AMD EPYC).", "PBEsol single point, with a search for lower electronic states, in the DFT code, 11 runs (107 to 145 atoms): 24 to 42 s each on one H100.", "RPBE stresses of the perfect crystal, for its lattice, in the DFT code (1 atoms): 5 s on 16 vCPUs (AMD EPYC).", "RPBE single point, with a search for lower electronic states, in the DFT code, 11 runs (107 to 145 atoms): 27 to 50 s each on one H100.", "r²SCAN single point, with a search for lower electronic states, in the DFT code, 2 runs (108 to 144 atoms): 49 to 61 s each on one H200.", "r²SCAN relaxations of forms, paths and saddles in the DFT code, 9 runs (107 to 109 atoms): 158 to 3,020 s each on 8 vCPUs (AMD EPYC 9755, Intel Xeon).", "r²SCAN single point, with a search for lower electronic states, in the DFT code (108 atoms): 1,274 s on 16 vCPUs (Intel Xeon).", "PBEsol single point, with a search for lower electronic states, in the DFT code (108 atoms): 143 s on 16 vCPUs (Intel Xeon).", "RPBE single point, with a search for lower electronic states, in the DFT code (108 atoms): 128 s on 16 vCPUs (AMD EPYC).", "PBEsol single point, with a search for lower electronic states, in the DFT code (108 atoms): 22 s on one H200.", "RPBE single point, with a search for lower electronic states, in the DFT code (108 atoms): 22 s on one H200."]}